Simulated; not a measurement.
{"material": "P-4m2 InGaSb₂(100) [zincblende (110)] on P6₃/mmc WSe₂(0001)", "family": "junctions of semiconductors and insulators", "design": {"substrate": "WSe2", "film": "InGaSb2", "fit": 1}, "method": "One abrupt interface between two stoichiometric slabs in vacuum, at 0 K, with the film strained to the substrate. Indices are on the axes of each space group's standard setting. Each crystal was relaxed beforehand in r²SCAN+rVV10 in VASP. The learned potential PET-MAD ranked its faces and endings, and with D3 chose the arrangement, and but for magnetic metals and some other magnets set the film's thinning and inner displacements and each slab's far face, which DFT holds as they are. r²SCAN+rVV10 in our DFT code (PAW, 480 eV, dipole correction) relaxed up to 6 Å on each side of the interface, and the same atoms of each slab alone, for up to three pairs of endings. The values are those of the pair with the highest work of separation less the cost of its two cuts, which is the potential's less what the bare slabs gain in DFT. Band edges are those of the unstrained bulk crystals in HSE06, plus any spin–orbit shift from r²SCAN in VASP, lined up by the atoms' potentials in each slab's middle, and followed to the interface along any field there.", "check_against_measurements": {"summary": "The valence offsets were compared with published measurements on 103 pairs, whatever face was measured, and the conduction offsets on 40, many of them derived from measured gaps. They were 0.91 and 0.93 eV off (root mean square). Half of the valence offsets were within 0.38 eV, but 19 missed by over 1 eV, and the worst by 3.9 eV. Sorted afterwards, those with a face that is said to be made neutral by a partly filled plane, or with a warning of a field, did no better than predicting no change, and those with a gap of over 6 eV were about 1.2 eV off. The work and the dipole are unchecked. About a fifth of the library was added after this comparison: most of its magnets, ordered alloys and semimetals, every crystal of over 24 atoms, and those with Pr, Nd or a noble gas.", "properties": {"valence offset": {"bar": "missed, with a mean error in a change of 0.92 eV, against a bar of 0.35 and 1.76 for predicting no change", "least_change_taken_as_resolved": "0.95 eV"}, "conduction offset": {"bar": "missed, with a mean error in a change of 0.70 eV, against a bar of 0.35 and 1.42 for predicting no change", "least_change_taken_as_resolved": "0.95 eV"}}}, "warnings": ["Under this face, InGaSb₂'s ordered cell has planes with unlike shares of In and Ga, where a random alloy's are alike. So its bare levels and the values belong to this ordering and ending, and needn't be the alloy's.", "InGaSb₂ is a small ordered cell, which stands for a crystal whose mixed atoms are usually disordered. Its gap and band edges may differ from a random one's by a few tenths of an eV.", "Nothing tests how far the two crystals would react in time, or whether this interface could be grown. Other faces, endings or oxygen contents can give very different values."], "caution": "Some of these results are doubtful; see the notes after them.", "substrate": {"formula": "WSe2", "space_group": "P6_3/mmc", "lattice_lengths_A": [3.299, 3.299, 13.083], "face": "(0001)", "cells_in_the_ending": 1, "outer_planes_before_relaxing": "Se, W at 1.7 Å", "on_the_relaxed_bare_face": "each element's outermost atom lies at a depth of 0.0 Å for Se and 1.7 Å for W", "hse06_gap_eV": 1.42, "r2scan_rvv10_gap_without_spin_orbit_coupling_eV": 1.12, "spin_orbit_coupling_included": true, "bare_ionisation_energy_eV": 5.12, "bare_electron_affinity_eV": 3.7}, "film": {"formula": "InGaSb2", "space_group": "P-4m2", "lattice_lengths_A": [4.445, 4.445, 6.388], "face": "(100)", "cells_in_the_ending": 1, "outer_planes_before_relaxing": "InSb, GaSb at 2.2 Å", "on_the_relaxed_bare_face": "each element's outermost atom lies at a depth of 0.0 Å for Sb, 0.8 Å for In and 2.4 Å for Ga", "note": "The lattice lengths are the unstrained crystal's, and the bare levels the strained film's.", "hse06_gap_eV": 0.11, "r2scan_rvv10_gap_without_spin_orbit_coupling_eV": 0.06, "spin_orbit_coupling_included": true, "bare_ionisation_energy_eV": 4.44, "bare_electron_affinity_eV": 4.33}, "fit": "4 cells of InGaSb₂(100) on 12 of WSe₂(0001), with [001] along [11-20], in 113.1 Å² and 224 atoms; the film is strained by +3.3% and −3.6% in the plane and −0.4% along its normal", "values": {"valence_offset_eV": 0.66, "conduction_offset_eV": -0.64, "work_of_separation_J_per_m2": 0.24, "shortest_distance_across_A": 3.43, "interface_dipole_eV": -0.01, "alignment": "straddling (type I), with the lower conduction edge in InGaSb₂ and the higher valence edge in InGaSb₂"}, "standard_errors": {}, "definitions": {"valence_offset_eV": "The film's valence edge less the substrate's.", "conduction_offset_eV": "The film's conduction edge less the substrate's.", "work_of_separation_J_per_m2": "The energy to part the interface into two relaxed slabs, with the film still strained.", "shortest_distance_across_A": "The shortest distance between an atom of the substrate and one of the film.", "interface_dipole_eV": "How far joining raises the film's levels against the substrate's, from where a common vacuum level puts them."}, "search": ["the learned potential PET-MAD, with D3's dispersion, relaxed 32 placings of 2 pairs of endings, and has a work of separation of 0.28 J/m² for this one", "WSe₂ ends, before relaxing and in one cell of its face, in Se, W at 1.7 Å", "InGaSb₂ ends, before relaxing and in one cell of its face, in InSb, GaSb at 2.2 Å", "InGaSb₂'s indices are on its ordered cell's axes, and its (100) is the (110) face of its parent zincblende"], "other_endings": ["in the same DFT with InGaSb₂ ending in GaSb, InSb at 2.2 Å, which ranks 0.03 J/m² behind: valence offset +0.49 eV, conduction offset −0.81 eV, dipole −0.04 eV and work of separation 0.21 J/m², with a bare ionisation energy of 4.58 eV for InGaSb₂ and Sb–Se nearest across (its joined cell's furthest atom, of Ga, moved 0.74 Å)"], "bonding": "shortest distance across 3.43 Å (Sb–Se, the film's atom first); contacts within 1.17 times their covalent radii and 0.7 Å of both atoms' shortest: none", "structure": {"cell_A": [[-6.599, 0.0, 0.0], [0.0, -17.144, 0.0], [0.0, 0.0, 60.48]], "symbols": "Se W Se Se W Se Se W Se Se W Se Se W Se Se W Se Se W Se Se W Se Se W Se Se W Se Se W Se Se W Se Se W Se Se W Se Se W Se Se W Se Se W Se Se W Se Se W Se Se W Se Se W Se Se W Se Se W Se Se W Se Se W Se Se W Se Se W Se Se W Se Se W Se Se W Se Se W Se Se W Se Se W Se Se W Se Se W Se Se W Se Se W Se Se W Se Se W Se Se W Se Se W Se Se W Se Se W Se Se W Se Se W Se Se W Se Se W Se Se W Se Ga Sb In Sb Ga Sb In Sb Ga Sb In Sb Ga Sb In Sb Ga Sb In Sb Ga Sb In Sb Ga Sb In Sb Ga Sb In Sb Ga Sb In Sb Ga Sb In Sb Ga Sb In Sb Ga Sb In Sb Ga Sb In Sb Ga Sb In Sb Ga Sb In Sb Ga Sb In Sb Ga Sb In Sb Ga Sb In Sb Ga Sb In Sb Ga Sb In Sb", "substrate_atoms": 144, "positions_from_the_learned_potential_A": [[-3.29, -13.34, 6.82], [-4.95, -12.39, 8.49], [-3.3, -13.34, 10.15], [-4.95, -12.38, 13.46], [-3.3, -13.33, 15.13], [-4.95, -12.38, 16.8], [-3.3, -13.33, 20.0], [-4.95, -12.38, 21.67], [-3.3, -13.33, 23.34], [-4.96, -12.38, 26.65], [-3.31, -13.33, 28.32], [-4.96, -12.37, 29.99], [-6.59, -13.34, 6.82], [-1.65, -12.39, 8.49], [-6.59, -13.34, 10.15], [-1.65, -12.38, 13.46], [0.0, -13.33, 15.13], [-1.65, -12.38, 16.8], [0.0, -13.33, 20.0], [-1.65, -12.38, 21.67], [0.0, -13.33, 23.34], [-1.65, -12.38, 26.65], [-0.0, -13.33, 28.32], [-1.65, -12.37, 29.98], [-1.64, -10.48, 6.82], [-3.3, -9.53, 8.49], [-1.65, -10.48, 10.15], [-3.3, -9.52, 13.46], [-1.65, -10.48, 15.13], [-3.3, -9.52, 16.8], [-1.65, -10.48, 20.0], [-3.3, -9.52, 21.67], [-1.65, -10.48, 23.34], [-3.31, -9.52, 26.64], [-1.65, -10.47, 28.3], [-3.32, -9.53, 29.94], [-3.29, -7.63, 6.82], [-4.95, -6.67, 8.49], [-3.3, -7.63, 10.15], [-4.95, -6.67, 13.46], [-3.3, -7.62, 15.13], [-4.95, -6.67, 16.8], [-3.3, -7.62, 20.0], [-4.95, -6.67, 21.67], [-3.3, -7.62, 23.34], [-4.96, -6.66, 26.65], [-3.31, -7.61, 28.31], [-4.96, -6.67, 29.99], [-4.94, -10.48, 6.82], [-6.59, -9.53, 8.49], [-4.95, -10.48, 10.15], [0.0, -9.52, 13.46], [-4.95, -10.48, 15.13], [0.0, -9.52, 16.8], [-4.95, -10.48, 20.0], [0.0, -9.52, 21.67], [-4.95, -10.48, 23.34], [-0.01, -9.51, 26.64], [-4.97, -10.48, 28.3], [-0.01, -9.52, 29.98], [-6.59, -7.63, 6.82], [-1.65, -6.67, 8.49], [-6.59, -7.63, 10.15], [-1.65, -6.67, 13.46], [0.0, -7.62, 15.13], [-1.65, -6.67, 16.8], [0.0, -7.62, 20.0], [-1.65, -6.67, 21.67], [0.0, -7.62, 23.34], [-1.65, -6.66, 26.65], [-0.01, -7.62, 28.31], [-1.65, -6.67, 29.98], [-1.64, -4.77, 6.82], [-3.3, -3.82, 8.49], [-1.65, -4.77, 10.15], [-3.3, -3.81, 13.46], [-1.65, -4.76, 15.13], [-3.3, -3.81, 16.8], [-1.65, -4.76, 20.0], [-3.3, -3.81, 21.67], [-1.65, -4.76, 23.34], [-3.3, -3.81, 26.65], [-1.65, -4.76, 28.32], [-3.3, -3.79, 29.96], [-3.29, -1.91, 6.82], [-4.95, -0.96, 8.49], [-3.3, -1.91, 10.15], [-4.95, -0.95, 13.46], [-3.3, -1.9, 15.13], [-4.95, -0.95, 16.8], [-3.3, -1.9, 20.0], [-4.95, -0.95, 21.67], [-3.3, -1.9, 23.34], [-4.95, -0.95, 26.64], [-3.3, -1.89, 28.3], [-4.95, -0.95, 29.97], [-4.94, -4.77, 6.82], [-6.59, -3.82, 8.49], [-4.95, -4.77, 10.15], [0.0, -3.81, 13.46], [-4.95, -4.76, 15.13], [0.0, -3.81, 16.8], [-4.95, -4.76, 20.0], [0.0, -3.81, 21.67], [-4.95, -4.76, 23.34], [-6.6, -3.81, 26.65], [-4.95, -4.76, 28.32], [-6.6, -3.8, 29.99], [-6.59, -1.91, 6.82], [-1.65, -0.96, 8.49], [-6.59, -1.91, 10.15], [-1.65, -0.95, 13.46], [0.0, -1.9, 15.13], [-1.65, -0.95, 16.8], [0.0, -1.9, 20.0], [-1.65, -0.95, 21.67], [0.0, -1.9, 23.34], [-1.64, -0.94, 26.64], [-6.59, -1.9, 28.3], [-1.64, -0.95, 29.95], [-1.64, -16.2, 6.82], [-3.3, -15.25, 8.49], [-1.65, -16.2, 10.15], [-3.3, -15.24, 13.46], [-1.65, -16.19, 15.13], [-3.3, -15.24, 16.8], [-1.65, -16.19, 20.0], [-3.3, -15.24, 21.67], [-1.65, -16.19, 23.34], [-3.3, -15.23, 26.65], [-1.65, -16.19, 28.31], [-3.3, -15.25, 29.97], [-4.94, -16.2, 6.82], [-6.59, -15.25, 8.49], [-4.95, -16.2, 10.15], [0.0, -15.24, 13.46], [-4.95, -16.19, 15.13], [0.0, -15.24, 16.8], [-4.95, -16.19, 20.0], [0.0, -15.24, 21.67], [-4.95, -16.19, 23.34], [-0.0, -15.23, 26.65], [-4.95, -16.19, 28.31], [-0.0, -15.24, 29.99], [-1.14, -5.14, 52.77], [-6.51, -3.0, 53.66], [-4.97, -2.99, 51.25], [-3.15, -5.14, 51.08], [-1.58, -5.14, 48.93], [-0.02, -3.0, 48.93], [-4.89, -3.0, 46.72], [-3.09, -5.14, 46.72], [-1.58, -5.14, 44.51], [-0.02, -3.0, 44.51], [-4.89, -3.0, 42.29], [-3.09, -5.14, 42.29], [-1.58, -5.14, 40.08], [-0.02, -3.0, 40.08], [-4.9, -2.99, 37.85], [-3.08, -5.13, 37.88], [-1.65, -5.14, 35.61], [-0.1, -2.98, 35.65], [-4.52, -3.01, 33.93], [-2.89, -5.13, 33.26], [-1.14, -9.42, 52.77], [-6.51, -7.28, 53.66], [-4.97, -7.28, 51.25], [-3.15, -9.42, 51.08], [-1.58, -9.42, 48.93], [-0.02, -7.28, 48.93], [-4.89, -7.28, 46.72], [-3.09, -9.42, 46.72], [-1.58, -9.42, 44.51], [-0.02, -7.28, 44.51], [-4.89, -7.28, 42.29], [-3.09, -9.42, 42.29], [-1.58, -9.42, 40.08], [-0.02, -7.28, 40.08], [-4.89, -7.27, 37.86], [-3.08, -9.42, 37.89], [-1.63, -9.41, 35.65], [-0.05, -7.27, 35.64], [-4.46, -7.28, 33.92], [-2.82, -9.41, 33.29], [-1.14, -13.71, 52.77], [-6.51, -11.57, 53.66], [-4.97, -11.56, 51.25], [-3.15, -13.71, 51.08], [-1.58, -13.71, 48.93], [-0.02, -11.57, 48.93], [-4.89, -11.57, 46.72], [-3.09, -13.71, 46.72], [-1.58, -13.71, 44.51], [-0.02, -11.57, 44.51], [-4.89, -11.57, 42.29], [-3.09, -13.71, 42.29], [-1.58, -13.71, 40.08], [-0.02, -11.57, 40.08], [-4.9, -11.56, 37.86], [-3.08, -13.7, 37.88], [-1.65, -13.68, 35.61], [-0.05, -11.55, 35.63], [-4.44, -11.55, 33.92], [-2.88, -13.72, 33.26], [-1.14, -0.85, 52.77], [-6.51, -15.85, 53.66], [-4.97, -15.85, 51.25], [-3.15, -0.85, 51.08], [-1.58, -0.85, 48.93], [-0.02, -15.85, 48.93], [-4.89, -15.86, 46.72], [-3.09, -0.85, 46.72], [-1.58, -0.85, 44.51], [-0.02, -15.85, 44.51], [-4.89, -15.86, 42.29], [-3.09, -0.85, 42.29], [-1.58, -0.85, 40.08], [-0.02, -15.85, 40.08], [-4.9, -15.85, 37.85], [-3.09, -0.85, 37.88], [-1.69, -0.84, 35.58], [-0.11, -15.84, 35.67], [-4.53, -15.82, 33.95], [-2.97, -0.83, 33.26]], "relaxed_positions_A": [[-3.29, -13.34, 6.82], [-4.95, -12.39, 8.49], [-3.3, -13.34, 10.15], [-4.95, -12.38, 13.46], [-3.3, -13.33, 15.13], [-4.95, -12.38, 16.8], [-3.3, -13.33, 20.0], [-4.95, -12.38, 21.67], [-3.3, -13.33, 23.34], [-4.95, -12.39, 26.62], [-3.3, -13.33, 28.29], [-4.95, -12.37, 29.96], [-6.59, -13.34, 6.82], [-1.65, -12.39, 8.49], [-6.59, -13.34, 10.15], [-1.65, -12.38, 13.46], [0.0, -13.33, 15.13], [-1.65, -12.38, 16.8], [0.0, -13.33, 20.0], [-1.65, -12.38, 21.67], [0.0, -13.33, 23.34], [-1.65, -12.38, 26.62], [-0.0, -13.33, 28.29], [-1.65, -12.37, 29.95], [-1.64, -10.48, 6.82], [-3.3, -9.53, 8.49], [-1.65, -10.48, 10.15], [-3.3, -9.52, 13.46], [-1.65, -10.48, 15.13], [-3.3, -9.52, 16.8], [-1.65, -10.48, 20.0], [-3.3, -9.52, 21.67], [-1.65, -10.48, 23.34], [-3.31, -9.52, 26.61], [-1.65, -10.47, 28.27], [-3.32, -9.52, 29.91], [-3.29, -7.63, 6.82], [-4.95, -6.67, 8.49], [-3.3, -7.63, 10.15], [-4.95, -6.67, 13.46], [-3.3, -7.62, 15.13], [-4.95, -6.67, 16.8], [-3.3, -7.62, 20.0], [-4.95, -6.67, 21.67], [-3.3, -7.62, 23.34], [-4.95, -6.66, 26.62], [-3.3, -7.61, 28.28], [-4.95, -6.67, 29.96], [-4.94, -10.48, 6.82], [-6.59, -9.53, 8.49], [-4.95, -10.48, 10.15], [0.0, -9.52, 13.46], [-4.95, -10.48, 15.13], [0.0, -9.52, 16.8], [-4.95, -10.48, 20.0], [0.0, -9.52, 21.67], [-4.95, -10.48, 23.34], [-0.01, -9.52, 26.61], [-4.96, -10.48, 28.27], [-0.01, -9.52, 29.95], [-6.59, -7.63, 6.82], [-1.65, -6.67, 8.49], [-6.59, -7.63, 10.15], [-1.65, -6.67, 13.46], [0.0, -7.62, 15.13], [-1.65, -6.67, 16.8], [0.0, -7.62, 20.0], [-1.65, -6.67, 21.67], [0.0, -7.62, 23.34], [-1.65, -6.66, 26.62], [-0.01, -7.62, 28.28], [-1.65, -6.67, 29.95], [-1.64, -4.77, 6.82], [-3.3, -3.82, 8.49], [-1.65, -4.77, 10.15], [-3.3, -3.81, 13.46], [-1.65, -4.76, 15.13], [-3.3, -3.81, 16.8], [-1.65, -4.76, 20.0], [-3.3, -3.81, 21.67], [-1.65, -4.76, 23.34], [-3.3, -3.81, 26.62], [-1.65, -4.76, 28.29], [-3.3, -3.79, 29.94], [-3.29, -1.91, 6.82], [-4.95, -0.96, 8.49], [-3.3, -1.91, 10.15], [-4.95, -0.95, 13.46], [-3.3, -1.9, 15.13], [-4.95, -0.95, 16.8], [-3.3, -1.9, 20.0], [-4.95, -0.95, 21.67], [-3.3, -1.9, 23.34], [-4.95, -0.95, 26.61], [-3.3, -1.89, 28.27], [-4.95, -0.95, 29.94], [-4.94, -4.77, 6.82], [-6.59, -3.82, 8.49], [-4.95, -4.77, 10.15], [0.0, -3.81, 13.46], [-4.95, -4.76, 15.13], [0.0, -3.81, 16.8], [-4.95, -4.76, 20.0], [0.0, -3.81, 21.67], [-4.95, -4.76, 23.34], [-6.6, -3.82, 26.62], [-4.95, -4.76, 28.29], [-6.6, -3.8, 29.96], [-6.59, -1.91, 6.82], [-1.65, -0.96, 8.49], [-6.59, -1.91, 10.15], [-1.65, -0.95, 13.46], [0.0, -1.9, 15.13], [-1.65, -0.95, 16.8], [0.0, -1.9, 20.0], [-1.65, -0.95, 21.67], [0.0, -1.9, 23.34], [-1.65, -0.95, 26.6], [-6.6, -1.91, 28.27], [-1.64, -0.95, 29.93], [-1.64, -16.2, 6.82], [-3.3, -15.25, 8.49], [-1.65, -16.2, 10.15], [-3.3, -15.24, 13.46], [-1.65, -16.19, 15.13], [-3.3, -15.24, 16.8], [-1.65, -16.19, 20.0], [-3.3, -15.24, 21.67], [-1.65, -16.19, 23.34], [-3.3, -15.23, 26.62], [-1.65, -16.19, 28.28], [-3.3, -15.25, 29.94], [-4.94, -16.2, 6.82], [-6.59, -15.25, 8.49], [-4.95, -16.2, 10.15], [0.0, -15.24, 13.46], [-4.95, -16.19, 15.13], [0.0, -15.24, 16.8], [-4.95, -16.19, 20.0], [0.0, -15.24, 21.67], [-4.95, -16.19, 23.34], [-0.0, -15.23, 26.62], [-4.95, -16.19, 28.28], [-0.0, -15.24, 29.96], [-1.15, -5.13, 52.78], [-6.52, -2.99, 53.67], [-4.98, -2.98, 51.27], [-3.16, -5.13, 51.1], [-1.59, -5.13, 48.95], [-0.03, -2.99, 48.95], [-4.9, -2.99, 46.73], [-3.1, -5.13, 46.73], [-1.59, -5.13, 44.52], [-0.03, -2.99, 44.52], [-4.9, -2.99, 42.31], [-3.1, -5.13, 42.31], [-1.59, -5.13, 40.09], [-0.03, -2.99, 40.09], [-4.91, -2.98, 37.86], [-3.1, -5.13, 37.89], [-1.65, -5.14, 35.64], [-0.1, -2.99, 35.66], [-4.5, -3.0, 33.96], [-2.87, -5.12, 33.28], [-1.15, -9.42, 52.78], [-6.52, -7.27, 53.67], [-4.98, -7.27, 51.27], [-3.16, -9.41, 51.1], [-1.59, -9.41, 48.95], [-0.03, -7.27, 48.95], [-4.9, -7.27, 46.73], [-3.1, -9.42, 46.73], [-1.59, -9.41, 44.52], [-0.03, -7.27, 44.52], [-4.9, -7.27, 42.31], [-3.1, -9.42, 42.31], [-1.59, -9.41, 40.09], [-0.03, -7.27, 40.09], [-4.89, -7.27, 37.88], [-3.1, -9.42, 37.9], [-1.63, -9.41, 35.68], [-0.05, -7.27, 35.65], [-4.45, -7.28, 33.94], [-2.81, -9.41, 33.31], [-1.15, -13.7, 52.78], [-6.52, -11.56, 53.67], [-4.98, -11.55, 51.27], [-3.16, -13.7, 51.1], [-1.59, -13.7, 48.95], [-0.03, -11.56, 48.95], [-4.9, -11.56, 46.73], [-3.1, -13.7, 46.73], [-1.59, -13.7, 44.52], [-0.03, -11.56, 44.52], [-4.9, -11.56, 42.31], [-3.1, -13.7, 42.31], [-1.59, -13.7, 40.09], [-0.03, -11.56, 40.09], [-4.9, -11.56, 37.87], [-3.1, -13.7, 37.89], [-1.65, -13.68, 35.64], [-0.06, -11.55, 35.65], [-4.45, -11.55, 33.95], [-2.88, -13.71, 33.28], [-1.15, -0.84, 52.78], [-6.52, -15.84, 53.67], [-4.98, -15.84, 51.27], [-3.16, -0.84, 51.1], [-1.59, -0.84, 48.95], [-0.03, -15.84, 48.95], [-4.9, -15.85, 46.73], [-3.1, -0.84, 46.73], [-1.59, -0.84, 44.52], [-0.03, -15.84, 44.52], [-4.9, -15.85, 42.31], [-3.1, -0.84, 42.31], [-1.59, -0.84, 40.09], [-0.03, -15.84, 40.09], [-4.9, -15.84, 37.87], [-3.1, -0.84, 37.89], [-1.68, -0.84, 35.62], [-0.11, -15.84, 35.67], [-4.51, -15.82, 33.98], [-2.94, -0.83, 33.28]], "largest_force_eV_per_A": 0.022}, "notes_on_the_results": {"warnings": ["r²SCAN inverts InGaSb₂'s bands, at least with spin–orbit coupling, so its shifts are those of its p and s levels at Γ, which were told apart once beforehand. Its edges are less sure for that."]}, "run_times": ["structure search with the learned potential PET-MAD and D3 (224 atoms): 238 s on 16 vCPUs (AMD EPYC).", "r²SCAN+rVV10 potentials and edges of a bulk crystal in our DFT code, 2 runs (4 to 6 atoms): 4 to 6 s each on 16 vCPUs (AMD EPYC).", "HSE06 band edges of a bulk crystal in our DFT code, 2 runs (4 to 6 atoms): 6 to 15 s each on 16 vCPUs (AMD EPYC).", "r²SCAN+rVV10 relaxation of a slab in our DFT code, 2 runs (224 atoms): 815 to 948 s each on 60 vCPUs (AMD EPYC).", "r²SCAN+rVV10 single point of a slab in our DFT code, 2 runs (224 atoms): 356 to 406 s each on 60 vCPUs (AMD EPYC).", "r²SCAN+rVV10 relaxation of a slab in our DFT code, 3 runs (80 to 144 atoms): 72 to 1,043 s each on 16 vCPUs (AMD EPYC, Intel Xeon).", "r²SCAN+rVV10 single point of a slab in our DFT code, 3 runs (80 to 144 atoms): 64 to 567 s each on 16 vCPUs (AMD EPYC, Intel Xeon)."]}